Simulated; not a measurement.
{"formula": "BaNi2Bi2", "space_group": "C2/m", "property": "plasma frequency and Fermi velocity", "method": {"name": "r²SCAN", "program": "The DFT code and BoltzTraP2 26.3.1", "known_error": "In our tests on 28 metals, its plasma frequencies missed the measured ones by 13% in the median and were mostly too high, most of all in the magnets Fe and FeSn, at 1.7 and 2.6 times the measured."}, "notes": ["BoltzTraP2 interpolated the bands from 1234 irreducible k-points. The sums over the Fermi surface are at 300 K, without spin–orbit coupling. The plasma frequency is Drude's, unscreened. All electrons are taken to have one mean free path λ, which isn't calculated. Correlations that make electrons heavier are left out."], "caution": "The crystal's structure or ground state is in some doubt; see the notes after the results.", "values": {"plasma_frequency_eV": 3.32, "rms_fermi_velocity_1e5_m_per_s": 3.75, "resistivity_times_mean_free_path_1e-16_ohm_m2": 17.9, "lowest_plasma_frequency_eV": 2.7, "highest_plasma_frequency_eV": 3.61, "resistivity_times_mean_free_path_along_best_axis_1e-16_ohm_m2": 15.0, "resistivity_times_mean_free_path_along_worst_axis_1e-16_ohm_m2": 27.2}, "structure": {"cell": {"a": 12.167, "b": 4.473, "c": 4.808, "beta": 109.42}, "sites": [["Ba", "2a", 0, 0, 0], ["Ni", "4i", 0.2467, 0, 0.8434], ["Bi", "4i", 0.3459, 0, 0.4107]], "relaxed_in": "r²SCAN", "starting_structure": "a guess, made by putting other elements into another crystal's structure, and relaxing or resizing it with learned potentials"}, "ground_state": {"method": "r²SCAN", "program": "dft", "energy_above_hull_meV_per_atom": 104, "magnetic_order": "none"}, "notes_on_the_results": {"notes": ["The plasma frequency is 3.61 eV at 9° from c, 3.58 along b and 2.70 at 9° from the normal to the bc plane, with a root mean square of 3.32. On their own k-mesh, these sums have 0.74 states per eV and atom at the Fermi level.", "The resistivity times λ is 15.0 × 10⁻¹⁶ Ω m² at 6° from c, 15.5 along b and 27.2 at 6° from the normal to the bc plane, with a harmonic mean of 17.9.", "The remaining notes are on the crystal's structure and ground state.", "Learned potentials relaxed some other structures of this formula and put them higher, and DFT didn't calculate them, so one may still be lower."]}, "run_times": {"this_property": ["r²SCAN single point with band energies (5 atoms, 360 k-points, bands at 165 k-points): 36 s on 4 vCPUs (AMD EPYC).", "r²SCAN single point with band energies, 4 runs (5 atoms, 360 k-points): from 9 s (bands at 432 k-points) to 17 s (bands at 320 k-points) on 16 vCPUs (AMD EPYC), summing to 50 s.", "BoltzTraP2, band interpolation and Boltzmann transport, 3 runs (5 atoms, 5 bands): from 5 s (165 irreducible k-points) to 10 s (1,234 irreducible k-points) on 4 vCPUs (AMD EPYC), summing to 20 s.", "Together these used 17 vCPU-minutes."]}}